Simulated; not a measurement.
{"film": "amorphous In–Ga–Zn oxide (In:Ga:Zn = 1:1:2)", "defect": "an oxygen vacancy", "series": "Oxygen vacancies in amorphous In–Ga–Zn oxide (In:Ga:Zn = 1:1:2), from site to site", "method": "Plane-wave PAW DFT in our DFT code, at the one k-point (¼, ¼, ¼) and at the film's own fixed lattice. r²SCAN found the structures, with the middle of a smooth cutoff at 330 eV in the searches and then at 540 eV. HSE06, DD-PBE0 and HISS are single points at those structures, at 510 eV. DD-PBE0 has 1/ε∞ = 0.28 of exact exchange, by the film's calculated ε∞, and HISS is a double range-separated hybrid. An even number of electrons was relaxed without spin, and then tested for a lower magnetic state in r²SCAN, but in the hybrids only at saddles with a narrow gap. \"HSE06, relaxed\" is no single point, but has each structure converged again in HSE06. At each charge DFT relaxed starting structures about the site, and for a full shell that stayed there a learned potential proposed more. The lowest form at the site was taken, which needn't be the lowest in the cell. Where hops were searched, it then settled, step by step, into any lower minimum that it reaches with its electrons kept, either over less than 0.2 eV or, if that minimum is no hop away, by a way no higher than its lowest hop. Values are for the settled form unless they say otherwise. A vacancy lies at that O site of the perfect film which is left over when all O are matched to those by the least movement, so it can move while trapped electrons stay on some of the same metals. An ionised one often settles at another site, and its main level then includes that move. Annealing, which wasn't done, would let an ionised one find lower sites and the glass close up further about it, and so raise its levels. A hop moves an O or H by over 1.5 Å to another site, or changes what an H is bonded to. It keeps any trapped electrons at every minimum and saddle on its way, and in r²SCAN has a barrier back of at least 0.15 eV. Its barrier is r²SCAN's highest saddle over the start, with no zero-point energy or correction for images. Where it has several, those within 0.1 eV of that one were tested too, and some lower ones, as where its prefactor is large. Its rate adds the waiting time over any of them that lengthens the wait by a quarter or more in some method. An untested one may still be the slowest. A rate is along that one way, and counts no time in any minimum but the start. A hop's end may fall further. A single hop may be undone, so these aren't the activation energies of diffusion. Climbing-image nudged elastic bands (NEBs) ran towards the likeliest neighbouring minima. A saddle was sought at each hump, and any that converged was relaxed down both sides, until saddles, or NEBs with no hump, joined the two ends, or a few rounds had run. The lowest hops found are given, with each sort of end in turn. Rates are from harmonic transition-state theory with quantum modes and no thermal expansion, times Skodje and Truhlar's tunnelling factor for a parabolic barrier. A prefactor is one saddle's rate divided by exp(−barrier/kT), so it includes the zero-point energy, which the barrier leaves out. Every method's rate has r²SCAN's prefactor, in which any other mode within 15 cm⁻¹ of zero counts as 15. The modes are the whole cell's, at the lower cutoff. Structures and charges are r²SCAN's. In, Ga and Zn count as bonded to O within 2.65, 2.35 and 2.5 Å, and to H within 2.45, 2.2 and 2.25. A bond to O is broken or made if it passes that by 0.15 Å on both sides. Coordinates are in Å from the O, the vacant site, the H or the middle of two H.", "film's_making": "The film is modelled by 8 cubic, periodic and stoichiometric cells of 162 atoms, with no surface and no hydrogen of their own. A learned potential cooled each from a melt, at 30 K/ps from 1,900 to 700 K, at no pressure. Most compositions were cooled more slowly, but those like this one then tend to crystallise. r²SCAN relaxed the cells to zero pressure, though a cube keeps a shear stress of about 1 GPa, and aged them: it put a vacancy (neutral, and +2) or a proton at each O, or a hydride beside each metal atom, relaxed, undid that and relaxed again, and kept any form that was over 0.04 eV lower with no O–O or metal–metal bond. A wider search can still find lower ones. A sputtered or ALD film isn't made so, and its structure may differ.", "known_errors": "At 34 sites r²SCAN's search was repeated with twice the effort and another seed. Of their 50 lowest barriers, 37 stayed within 0.05 eV. The rest moved by a median of 24%, and three several-fold, mostly as the defect began in another form. At the full cutoff and with opposite finite differences, 12 hops' r²SCAN prefactors moved by 0.08 of a decade (root mean square; 20%), but the harmonic approximation itself wasn't tested. Converged again in cells eight times as large, in r²SCAN at the lower cutoff, 61 barriers moved by 0.10 eV (root mean square; 12% of their mean), and most where the defect rearranges the film widely. Nine more had saddles whose filled level lay over r²SCAN's conduction edge or within 0.3 eV of it, and at least four of those ionised. Even with their electrons kept at the defect, the nine fell by 25% on average (17% in HSE06 at those structures), and two by over 75%. At the same structures, 31 r²SCAN barriers differed in VASP by 0.05 eV (root mean square; 6%). Against the RPA at the same structures, 36 barriers of defects with H were on average 12% lower in r²SCAN, and 7 to 8% in HSE06 and DD-PBE0, while HISS's scattered by 12%. For 24 of bare vacancies, the root mean square difference was 5% in HSE06 and DD-PBE0, 10% in r²SCAN and 14% in HISS. ", "lab_check": "We found no measured barrier or rate that is known to be this defect's, so these values are unchecked. Models of films' anneals and transistors' drift that were built on like calculations have missed their tests against measurements.", "cell": {"atoms": "In18 Ga18 Zn36 O90", "side_Å": 12.91, "film's_density_g/cm³": 5.67}, "site": "cell 7, site 89 (In2Ga), an O that was chosen at random, apart from its cell's others", "charges": [{"charge": "+2", "start": {"vacant_O_site_in_the_perfect_film,_which_isn't_the_chosen_one": {"its_metals_(and_how_many_O_each_has)": "Zn at 1.96 Å (4 O), Zn at 1.99 Å (3 O), Zn at 2.09 Å (4 O), In at 2.28 Å (5 O)", "Bader_charge_e": -1.29, "electron's_potential_energy_over_the_mean_at_O_eV": -0.09}}, "search": "19 relaxations at neighbouring places, 66 NEBs and 73 saddles, after pooling with another search in this cell", "hops": [{"hop": "the vacancy moves", "saddles_on_the_way": 4, "film's_change": {"furthest_move": "O by 2.63 Å", "move_over_0.5_Å": "7 O, 1 Ga, 2 Zn and 1 In", "bonds_broken": "1 In–O, 1 Ga–O and 5 Zn–O", "bonds_made": "2 Ga–O and 3 Zn–O"}, "saddle": {"its_unstable_mode_moves_most": "O", "moving_O's_metals": "In at 1.97 Å (4 O), In at 2.04 Å (5 O)", "atoms_within_3.5_Å_of_the_moving_O_xyz": "O 0.00 0.00 0.00; In -0.99 -0.72 -1.55; In -0.23 1.30 1.56; O 1.79 0.59 1.86; Zn 2.38 1.22 -0.03; O 1.15 2.59 -0.56; O -0.31 -2.73 -1.64; O -2.93 -1.07 -0.83; O -1.90 2.51 1.25; O -0.58 0.24 3.43", "imaginary_wavenumber_cm⁻¹": 56}, "end": {"metals_about_the_emptied_site": "Zn4"}, "end_over_the_start_eV": {"r²SCAN": 0.14, "HSE06": 0.16, "DD-PBE0": 0.15, "HISS": 0.16, "HSE06, relaxed": 0.16}, "barrier_eV": {"r²SCAN": 1.04, "HSE06": 1.02, "DD-PBE0": 0.99, "HISS": 0.94, "HSE06, relaxed": 1.02}, "barrier's_range_across_methods": {"eV": 0.09, "percent_of_their_mean": 9}, "zero-point_change_eV": 0.03, "rates": {"100 °C": {"prefactor_THz": 2.3, "log10_of_the_rate_per_second": {"r²SCAN": -1.6, "HSE06": -1.4, "DD-PBE0": -1.1, "HISS": -0.4, "HSE06, relaxed": -1.4}, "range_in_decades": 1.3}, "250 °C": {"prefactor_THz": 2.8, "log10_of_the_rate_per_second": {"r²SCAN": 2.5, "HSE06": 2.6, "DD-PBE0": 2.9, "HISS": 3.4, "HSE06, relaxed": 2.7}, "range_in_decades": 0.9}, "400 °C": {"prefactor_THz": 3.1, "log10_of_the_rate_per_second": {"r²SCAN": 4.7, "HSE06": 4.8, "DD-PBE0": 5.0, "HISS": 5.4, "HSE06, relaxed": 4.9}, "range_in_decades": 0.7}}}, {"hop": "the vacancy moves", "saddles_on_the_way": 3, "at_the_highest": "a rearrangement on the way", "film's_change": {"furthest_move": "Zn by 2.85 Å", "move_over_0.5_Å": "5 Zn, 10 O, 1 Ga and 3 In", "bonds_broken": "2 Ga–O and 6 Zn–O", "bonds_made": "2 In–O, 2 Ga–O and 4 Zn–O"}, "saddle": {"its_unstable_mode_moves_most": "O", "moving_O's_metals": "Ga at 1.85 Å (4 O), Ga at 1.88 Å (4 O), Ga at 2.14 Å (5 O)", "atoms_within_3.5_Å_of_the_moving_O_xyz": "O 0.00 0.00 0.00; Ga 0.24 0.69 -1.70; Ga 1.54 0.21 1.06; Ga 0.58 -1.97 -0.62; O 2.08 -1.52 0.44; O -0.01 -1.01 -2.41; Zn -1.90 2.06 -0.18; O -0.89 2.16 -1.84; O 2.40 1.76 0.72; O 1.31 -0.40 2.78; O -0.20 -3.00 0.83; O 1.85 1.19 -2.34", "imaginary_wavenumber_cm⁻¹": 71}, "end": {"metals_about_the_emptied_site": "Ga2Zn"}, "end_over_the_start_eV": {"r²SCAN": 0.86, "HSE06": 1.08, "DD-PBE0": 1.03, "HISS": 0.98, "HSE06, relaxed": 1.09}, "barrier_eV": {"r²SCAN": 1.35, "HSE06": 1.49, "DD-PBE0": 1.45, "HISS": 1.44, "HSE06, relaxed": 1.49}, "barrier's_range_across_methods": {"eV": 0.14, "percent_of_their_mean": 10}, "zero-point_change_eV": 0.04, "rates": {"100 °C": {"prefactor_THz": 0.36, "log10_of_the_rate_per_second": {"r²SCAN": -6.6, "HSE06": -8.5, "DD-PBE0": -8.1, "HISS": -7.9, "HSE06, relaxed": -8.5}, "range_in_decades": 1.9}, "250 °C": {"prefactor_THz": 0.46, "log10_of_the_rate_per_second": {"r²SCAN": -1.3, "HSE06": -2.7, "DD-PBE0": -2.3, "HISS": -2.2, "HSE06, relaxed": -2.7}, "range_in_decades": 1.4}, "400 °C": {"prefactor_THz": 0.51, "log10_of_the_rate_per_second": {"r²SCAN": 1.6, "HSE06": 0.6, "DD-PBE0": 0.8, "HISS": 0.9, "HSE06, relaxed": 0.6}, "range_in_decades": 1.1}}}, {"hop": "the vacancy moves", "saddles_on_the_way": 6, "at_the_highest": "a rearrangement on the way", "film's_change": {"furthest_move": "Zn by 2.53 Å", "move_over_0.5_Å": "4 Zn, 11 O, 2 In and 1 Ga", "bonds_broken": "3 In–O, 1 Ga–O and 5 Zn–O", "bonds_made": "2 In–O, 2 Ga–O and 6 Zn–O"}, "saddle": {"its_unstable_mode_moves_most": "O", "moving_O's_metals": "Ga at 1.83 Å (4 O), Ga at 1.84 Å (4 O)", "atoms_within_3.5_Å_of_the_moving_O_xyz": "O 0.00 0.00 0.00; Ga -1.14 -1.39 -0.34; Ga -0.61 1.22 1.23; O 0.11 -2.43 -1.25; O -2.23 1.59 0.40; Ga -2.09 1.26 -1.42; Zn 1.56 -2.33 0.48; O -2.42 -0.60 -1.44; O -0.54 0.32 2.86; O 0.41 2.74 1.03; O -1.57 -2.41 1.18; Zn 3.00 0.87 0.25; O 2.94 -1.14 -0.09", "imaginary_wavenumber_cm⁻¹": 70}, "end": {"metals_about_the_emptied_site": "In2Ga"}, "end_over_the_start_eV": {"r²SCAN": 1.41, "HSE06": 1.55, "DD-PBE0": 1.56, "HISS": 1.72, "HSE06, relaxed": 1.53}, "barrier_eV": {"r²SCAN": 1.58, "HSE06": 1.7, "DD-PBE0": 1.69, "HISS": 1.79, "HSE06, relaxed": 1.69}, "barrier's_range_across_methods": {"eV": 0.21, "percent_of_their_mean": 12}, "zero-point_change_eV": 0.0, "other_saddles_that_slow_it": [{"over_r²SCAN's_highest_eV": {"r²SCAN": -0.03, "HSE06": -0.14, "DD-PBE0": -0.18, "HISS": -0.35}, "imaginary_wavenumber_cm⁻¹": 110, "zero-point_change_eV": 0.05, "prefactor_THz": {"100 °C": 0.88, "250 °C": 1.2, "400 °C": 1.3}}, {"over_r²SCAN's_highest_eV": {"r²SCAN": -0.04, "HSE06": -0.09, "DD-PBE0": -0.12, "HISS": -0.23}, "imaginary_wavenumber_cm⁻¹": 92, "zero-point_change_eV": 0.02, "prefactor_THz": {"100 °C": 2.7, "250 °C": 3.1, "400 °C": 3.4}}, {"over_r²SCAN's_highest_eV": {"r²SCAN": -0.08, "HSE06": -0.11, "DD-PBE0": -0.13, "HISS": -0.21}, "imaginary_wavenumber_cm⁻¹": 38, "zero-point_change_eV": 0.02, "prefactor_THz": {"100 °C": 1.2, "250 °C": 1.4, "400 °C": 1.5}}], "rates": {"100 °C": {"prefactor_THz": 5.7, "log10_of_the_rate_per_second": {"r²SCAN": -9.2, "HSE06": -10.3, "DD-PBE0": -10.1, "HISS": -11.4, "HSE06, relaxed": -10.2}, "range_in_decades": 2.2}, "250 °C": {"prefactor_THz": 5.9, "log10_of_the_rate_per_second": {"r²SCAN": -3.1, "HSE06": -3.8, "DD-PBE0": -3.7, "HISS": -4.5, "HSE06, relaxed": -3.7}, "range_in_decades": 1.3}, "400 °C": {"prefactor_THz": 6.0, "log10_of_the_rate_per_second": {"r²SCAN": 0.2, "HSE06": -0.3, "DD-PBE0": -0.1, "HISS": -0.7, "HSE06, relaxed": -0.2}, "range_in_decades": 0.9}}, "notes": ["Its rates count the other saddles given too, while the barrier and the prefactor beside them are those of r²SCAN's highest alone. A height over it is from single points at both saddles, as the search left them, with spin tested only at a narrow gap. Relaxed HSE06 takes HSE06's."]}]}, {"charge": "0", "start": {"vacant_O_site_in_the_perfect_film": {"its_metals_(and_how_many_O_each_has)": "Ga at 1.81 Å (4 O), In at 2.12 Å (5 O), In at 2.13 Å (6 O)", "Bader_charge_e": -1.3, "electron's_potential_energy_over_the_mean_at_O_eV": -0.02}, "trapped_electrons": {"of_the_highest_filled_level": "Ga with 4 O has 18% (and gains 0.53 e), In with 4 O has 17% (and gains 0.59 e)", "closest_of_those_metals": "Ga–In at 2.73 Å, against 3.32 in the perfect film"}}, "search": "12 relaxations at neighbouring places, 15 NEBs and 16 saddles", "ionising": "It can give electrons to the conduction band. In r²SCAN the lowest such way found has its top 0.59 eV over the start. That is only an upper bound, and has no rate, since the band lies well over its true edge at this k-point. That way is lower than any hop that was found at this charge, so in r²SCAN it would probably ionise first.", "hops": [{"hop": "the vacancy moves", "saddles_on_the_way": 2, "film's_change": {"furthest_move": "O by 3.05 Å", "move_over_0.5_Å": "2 O, 1 Zn and 1 In", "bonds_broken": "2 In–O and 1 Ga–O", "bonds_made": "2 In–O, 1 Ga–O and 1 Zn–O"}, "saddle": {"its_unstable_mode_moves_most": "O", "moving_O's_metals": "In at 2.11 Å (4 O), In at 2.16 Å (5 O), Ga at 2.30 Å (4 O)", "atoms_within_3.5_Å_of_the_moving_O_xyz": "O 0.00 0.00 0.00; In -0.16 -2.01 -0.61; In -0.23 1.62 -1.41; Ga -1.60 0.94 1.36; O -2.15 0.50 -1.68; O -2.50 -0.74 1.35; In 0.63 2.59 1.59; O -0.54 -2.92 1.18; Zn -3.10 -0.72 -0.46; O 1.27 2.96 -0.57; O 0.59 0.97 -3.19; Ga -1.54 -1.96 2.34", "imaginary_wavenumber_cm⁻¹": 181}, "end": {"trapped_electrons": {"of_the_highest_filled_level": "In with 3 O has 25% (and gains 0.75 e), In with 5 O has 11% (and gains 0.33 e)", "closest_of_those_metals": "In–In at 2.84 Å, against 3.32 in the perfect film"}, "metals_about_the_emptied_site": "In3"}, "end_over_the_start_eV": {"r²SCAN": -1.03, "HSE06": -0.94, "DD-PBE0": -0.94, "HISS": -0.91, "HSE06, relaxed": -0.94}, "barrier_eV": {"r²SCAN": 1.6, "HSE06": 1.91, "DD-PBE0": 2.03, "HISS": 2.42, "HSE06, relaxed": 1.93}, "barrier's_range_across_methods": {"eV": 0.82, "percent_of_their_mean": 41}, "zero-point_change_eV": -0.11, "rates": {"100 °C": {"prefactor_THz": 300.0, "log10_of_the_rate_per_second": {"r²SCAN": -7.2, "HSE06": -11.3, "DD-PBE0": -13.0, "HISS": -18.3, "HSE06, relaxed": -11.6}, "range_in_decades": 11.1}, "250 °C": {"prefactor_THz": 190.0, "log10_of_the_rate_per_second": {"r²SCAN": -1.2, "HSE06": -4.1, "DD-PBE0": -5.3, "HISS": -9.1, "HSE06, relaxed": -4.3}, "range_in_decades": 7.9}, "400 °C": {"prefactor_THz": 150.0, "log10_of_the_rate_per_second": {"r²SCAN": 2.2, "HSE06": -0.1, "DD-PBE0": -1.0, "HISS": -4.0, "HSE06, relaxed": -0.3}, "range_in_decades": 6.1}}}, {"hop": "the vacancy moves", "saddles_on_the_way": 2, "film's_change": {"furthest_move": "O by 3.17 Å", "move_over_0.5_Å": "2 O, 3 Zn and 1 In", "bonds_broken": "1 In–O, 1 Ga–O and 5 Zn–O", "bonds_made": "1 In–O, 1 Ga–O and 2 Zn–O"}, "saddle": {"its_unstable_mode_moves_most": "O", "moving_O's_metals": "Zn at 1.98 Å (4 O), In at 2.10 Å (5 O), In at 2.50 Å (5 O)", "atoms_within_3.5_Å_of_the_moving_O_xyz": "O 0.00 0.00 0.00; Zn 0.85 -0.88 1.56; In -0.21 2.08 0.22; In -0.58 0.14 -2.43; Ga -2.56 0.16 -0.08; O -0.57 1.25 2.39; O 0.61 2.03 -1.91; O -1.11 -1.81 2.10; O 0.09 -1.88 -2.64; Ga -1.74 -0.10 2.80; O 1.80 -2.58 1.46; O -3.07 -1.66 -0.27", "imaginary_wavenumber_cm⁻¹": 176}, "end": {"trapped_electrons": {"of_the_highest_filled_level": "In with 3 O has 20% (and gains 0.69 e), In with 4 O has 14% (and gains 0.41 e)", "closest_of_those_metals": "In–In at 2.84 Å, against 3.24 in the perfect film"}, "metals_about_the_emptied_site": "In2Zn2"}, "end_over_the_start_eV": {"r²SCAN": -0.14, "HSE06": -0.15, "DD-PBE0": -0.17, "HISS": -0.29, "HSE06, relaxed": -0.15}, "barrier_eV": {"r²SCAN": 2.26, "HSE06": 2.54, "DD-PBE0": 2.66, "HISS": 2.98, "HSE06, relaxed": 2.5}, "barrier's_range_across_methods": {"eV": 0.72, "percent_of_their_mean": 28}, "zero-point_change_eV": -0.07, "rates": {"100 °C": {"prefactor_THz": 3400.0, "log10_of_the_rate_per_second": {"HSE06": -18.7, "DD-PBE0": -20.3, "HISS": -24.8, "HSE06, relaxed": -18.3}, "range_in_decades": 6.5}, "250 °C": {"prefactor_THz": 2900.0, "log10_of_the_rate_per_second": {"HSE06": -9.0, "DD-PBE0": -10.1, "HISS": -13.3, "HSE06, relaxed": -8.7}, "range_in_decades": 4.6}, "400 °C": {"prefactor_THz": 2700.0, "log10_of_the_rate_per_second": {"HSE06": -3.6, "DD-PBE0": -4.5, "HISS": -6.9, "HSE06, relaxed": -3.3}, "range_in_decades": 3.6}}, "notes": ["At the saddle, in r²SCAN, the highest filled level lies over the conduction edge or within 0.3 eV of it, so in a larger cell the band may take its electrons.", "Its prefactor is unusually large, as the modes are much softer at the saddle. The harmonic rate may be too high, or another of its saddles may limit it."]}]}], "note_on_the_runs": "A run of rough relaxations has up to four, with the time of all and the steps of the longest.", "run_times": ["rough r²SCAN relaxations of a search, in our DFT code, 6 runs (161 atoms): 268 to 549 s each on 8 vCPUs (AMD EPYC).", "rough r²SCAN bands, with their saddles and descents, in our DFT code, 81 runs (161 atoms): 90 to 1,912 s each on 8 vCPUs (AMD EPYC, AMD EPYC 9755, Intel Xeon).", "r²SCAN saddle search and single point, in our DFT code, 9 runs (161 atoms): 246 to 1,195 s each on 8 vCPUs (AMD EPYC, Intel Xeon).", "a rough r²SCAN saddle and its descents, in our DFT code, 4 runs (161 atoms): 226 to 483 s each on 4 vCPUs (AMD EPYC, AMD EPYC 9755).", "rough r²SCAN relaxations of a search, in our DFT code, 3 runs (161 atoms): 718 to 1,277 s each on 4 vCPUs (AMD EPYC 9755, Intel Xeon).", "single points in HSE06, DD-PBE0, HISS, with the search for lower states, in our DFT code, 10 runs (161 atoms): 39 to 121 s each on one H100.", "HSE06 saddle search and single point, in our DFT code, 5 runs (161 atoms): 29 to 58 s each on one H100.", "r²SCAN relaxation and single point, in our DFT code, 6 runs (161 atoms): 136 to 435 s each on 8 vCPUs (AMD EPYC, AMD EPYC 9755, Intel Xeon).", "HSE06 relaxation and single point, in our DFT code, 5 runs (161 atoms): 25 to 39 s each on one H100.", "the whole cell's rough r²SCAN force constants, by finite differences, in our DFT code, 9 runs (161 atoms): 171 to 225 s each on one H100.", "the whole cell's rough r²SCAN force constants, by finite differences, in our DFT code (161 atoms): 160 s on one H200.", "single points in r²SCAN, HSE06, DD-PBE0, HISS, with the search for lower states, in our DFT code, 4 runs (161 atoms): 40 to 43 s each on one H100."]}